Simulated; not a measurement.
{"formula": "MgTaNbO6", "space_group": "P2_12_12", "property": "effective masses", "method": {"name": "r²SCAN without spin–orbit coupling or phonons, as the bare bands' conductivity masses, averaged over each edge's carriers at 300 K", "program": "The DFT code and BoltzTraP2 26.3.1"}, "notes": ["A carrier's mass is the harmonic mean over directions.", "The distance to the next band is the least at one k-point, among the states within 0.1 eV of the edge.", "The remaining notes are on the crystal's structure and ground state.", "In a wide-gap oxide of Ti, V, Nb, Ta, Mo or W, the gap in r²SCAN is typically 0 to 15% below the measured edge of absorption, by our tests."], "caution": "Some of these results are doubtful; see the notes after them.", "structure": {"cell": {"a": 5.034, "b": 14.202, "c": 5.715}, "sites": [["Mg", "2a", 0, 0, 0.0812], ["Mg", "2b", 0, 0.5, 0.5927], ["Ta", "4c", 0.0051, 0.3394, 0.0721], ["Nb", "4c", 0.005, 0.1588, 0.5659], ["O", "4c", 0.1593, 0.079, 0.3634], ["O", "4c", 0.1599, 0.4204, 0.8675], ["O", "4c", 0.1664, 0.7436, 0.375], ["O", "4c", 0.1712, 0.755, 0.8758], ["O", "4c", 0.1785, 0.0959, 0.8529], ["O", "4c", 0.1787, 0.4039, 0.3568]], "relaxed_in": "r²SCAN", "starting_structure": "a guess, made by putting other elements into another crystal's structure, and relaxing or resizing it with learned potentials"}, "values": {"electron_mass_mₑ": 15, "electron_masses_by_direction_mₑ": {"along c": 11, "along a": 14, "along b": 24}, "electron_density_of_states_mass_mₑ": 16, "effective_density_of_conduction_states_at_300_K_per_cm3": 1.6e+21, "conduction_bottom_at": "Γ", "distance_to_the_next_conduction_band_eV": 0.0, "hole_mass_mₑ": 5.1, "hole_masses_by_direction_mₑ": {"along a": 3.6, "along c": 4.9, "along b": 8.9}, "hole_density_of_states_mass_mₑ": 5.7, "effective_density_of_valence_states_at_300_K_per_cm3": 3.4e+20, "valence_top_at": "Γ", "distance_to_the_next_valence_band_eV": 0.0}, "ground_state": {"method": "r²SCAN", "program": "dft", "energy_above_hull_meV_per_atom": 0, "magnetic_order": "none"}, "notes_on_the_results": {"notes": ["A check of the slopes at some points suggests that the interpolation makes the electrons about 8% too heavy."], "on_the_method": {"known_error": "We have no test on bands as narrow as its electrons' and holes', whose masses depend strongly on the functional, and whose real carriers often hop as small polarons."}}, "run_times": {"this_property": ["r²SCAN single point with band energies, 5 runs (36 atoms, 24 k-points): from 17 s (bands at 33 k-points) to 2.4 min (bands at 320 k-points) on 16 vCPUs (AMD EPYC), summing to 7.2 min.", "BoltzTraP2, band interpolation and Boltzmann transport (36 atoms, 16 bands, 435 irreducible k-points): 9 s on 4 vCPUs (AMD EPYC).", "Together these used 1.9 vCPU-hours."]}}